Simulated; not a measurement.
{"material": "P4₂/mnm NiF₂(100) on Pm-3m SrTiO₃(110)", "family": "junctions of semiconductors and insulators", "design": {"substrate": "SrTiO3", "film": "NiF2", "fit": 1}, "method": "One abrupt interface between two stoichiometric slabs in vacuum, at 0 K, with the film strained to the substrate. Indices are on the axes of each space group's standard setting. Each crystal was relaxed beforehand in r²SCAN+rVV10 in VASP. The learned potential PET-MAD ranked its faces and endings, and with D3 chose the arrangement, and but for magnetic metals and some other magnets set the film's thinning and inner displacements and each slab's far face, which DFT holds as they are. r²SCAN+rVV10 in our DFT code (PAW, 480 eV, dipole correction) relaxed up to 6 Å on each side of the interface, and the same atoms of each slab alone, for up to three pairs of endings. The values are those of the pair with the highest work of separation less the cost of its two cuts, which is the potential's less what the bare slabs gain in DFT. Band edges are those of the unstrained bulk crystals in HSE06, plus any spin–orbit shift from r²SCAN in VASP, lined up by the atoms' potentials in each slab's middle, and followed to the interface along any field there.", "check_against_measurements": {"summary": "The valence offsets were compared with published measurements on 103 pairs, whatever face was measured, and the conduction offsets on 40, many of them derived from measured gaps. They were 0.91 and 0.93 eV off (root mean square). Half of the valence offsets were within 0.38 eV, but 19 missed by over 1 eV, and the worst by 3.9 eV. Sorted afterwards, those with a face that is said to be made neutral by a partly filled plane, or with a warning of a field, did no better than predicting no change, and those with a gap of over 6 eV were about 1.2 eV off. The work and the dipole are unchecked. About a fifth of the library was added after this comparison: most of its magnets, ordered alloys and semimetals, every crystal of over 24 atoms, and those with Pr, Nd or a noble gas.", "properties": {"valence offset": {"bar": "missed, with a mean error in a change of 0.92 eV, against a bar of 0.35 and 1.76 for predicting no change", "least_change_taken_as_resolved": "0.95 eV"}, "conduction offset": {"bar": "missed, with a mean error in a change of 0.70 eV, against a bar of 0.35 and 1.42 for predicting no change", "least_change_taken_as_resolved": "0.95 eV"}}}, "warnings": ["HSE06 can miss a magnet's gap by over 1 eV. It makes those of iron(III)'s and chromium(III)'s oxides too wide, and those of manganese(II)'s compounds too narrow.", "Nothing tests how far the two crystals would react in time, or whether this interface could be grown. Other faces, endings or oxygen contents can give very different values."], "caution": "Some of these results are doubtful; see the notes after them.", "substrate": {"formula": "SrTiO3", "space_group": "Pm-3m", "lattice_lengths_A": [3.902, 3.902, 3.902], "face": "(110)", "cells_in_the_ending": 1, "outer_planes_before_relaxing": "O, SrTiO at 1.4 Å, O₂ at 2.8 Å (the cut goes through a plane of O₂, and leaves it partly filled, with O)", "on_the_relaxed_bare_face": "each element's outermost atom lies at a depth of 0.0 Å for O, 1.0 Å for Ti and 1.0 Å for Sr", "hse06_gap_eV": 3.34, "r2scan_rvv10_gap_without_spin_orbit_coupling_eV": 2.27, "spin_orbit_coupling_included": true, "bare_ionisation_energy_eV": 7.16, "bare_electron_affinity_eV": 3.83}, "film": {"formula": "NiF2", "space_group": "P4_2/mnm", "lattice_lengths_A": [4.618, 4.618, 3.058], "face": "(100)", "cells_in_the_ending": 1, "outer_planes_before_relaxing": "F, Ni at 0.9 Å, F at 1.8 Å, F at 2.3 Å", "on_the_relaxed_bare_face": "each element's outermost atom lies at a depth of 0.0 Å for F and 0.9 Å for Ni", "space_group_note": "The group is that without the spins. The cell was relaxed in a magnetic order of lower symmetry.", "note": "The lattice lengths are the unstrained crystal's, and the bare levels the strained film's.", "hse06_gap_eV": 5.99, "r2scan_rvv10_gap_without_spin_orbit_coupling_eV": 3.04, "spin_orbit_coupling_included": false, "bare_ionisation_energy_eV": 9.26, "bare_electron_affinity_eV": 3.28}, "fit": "3 cells of NiF₂(100) on 2 of SrTiO₃(110), with [01-1] along [1-10], in 43.1 Å² and 142 atoms; the film is strained by +4.2% and −2.4% in the plane and −0.2% along its normal", "values": {"valence_offset_eV": -0.5, "conduction_offset_eV": 2.15, "work_of_separation_J_per_m2": 1.96, "shortest_distance_across_A": 1.94, "interface_dipole_eV": 1.6, "alignment": "straddling (type I), with the lower conduction edge in SrTiO₃ and the higher valence edge in SrTiO₃"}, "standard_errors": {}, "definitions": {"valence_offset_eV": "The film's valence edge less the substrate's.", "conduction_offset_eV": "The film's conduction edge less the substrate's.", "work_of_separation_J_per_m2": "The energy to part the interface into two relaxed slabs, with the film still strained.", "shortest_distance_across_A": "The shortest distance between an atom of the substrate and one of the film.", "interface_dipole_eV": "How far joining raises the film's levels against the substrate's, from where a common vacuum level puts them."}, "search": ["the learned potential PET-MAD, with D3's dispersion, relaxed 32 placings, and has a work of separation of 1.75 J/m² for this one", "SrTiO₃ ends, before relaxing and in one cell of its face, in O, SrTiO at 1.4 Å, O₂ at 2.8 Å (the cut goes through a plane of O₂, and leaves it partly filled, with O)", "NiF₂ ends, before relaxing and in one cell of its face, in F, Ni at 0.9 Å, F at 1.8 Å, F at 2.3 Å", "the potential has no spin, and was given Mg in place of Ni"], "other_endings": [], "bonding": "shortest distance across 1.94 Å (Ni–O, the film's atom first); contacts within 1.17 times their covalent radii and 0.7 Å of both atoms' shortest: Ni–O 7.0 per nm² at 1.94–2.04 Å, F–Ti 4.6 per nm² at 2.11–2.13 Å, F–Sr 9.3 per nm² at 2.31–2.72 Å", "magnetism": ["bulk NiF₂ is antiferromagnetic, with 1.7 µB on Ni, which came lowest from 7 collinear starts in VASP's r²SCAN before it was relaxed, by 14 meV for each magnetic atom; longer and non-collinear orders weren't tried, and the real crystal's may differ", "in our DFT code's spheres, which differ from VASP's, its magnetic atoms nearest the interface have 1.6 to 1.7 µB on Ni, against 1.7 µB on Ni at the bare face; inside the slab they have 1.7 µB on Ni", "NiF₂'s cells are counted as magnetic ones, and its slab's moments needn't cancel", "with spins started as in the bulk, the joined cell has 0.0 µB, and its parts 0.0"], "moments_of_the_structures_atoms_bohr_magnetons": [0.0, 0.0, -0.0, 0.0, 0.0, 0.0, 0.0, -0.0, 0.0, 0.0, 0.0, 0.0, -0.0, 0.0, 0.0, 0.0, -0.0, -0.0, 0.0, 0.0, 0.0, 0.0, 0.0, 0.0, 0.0, 0.0, 0.0, 0.0, 0.0, 0.0, 0.0, 0.0, 0.01, 0.02, 0.04, -0.0, -0.0, -0.0, 0.0, 0.0, 0.0, 0.0, -0.0, 0.0, -0.0, 0.0, -0.0, -0.0, 0.0, 0.0, 0.0, 0.0, 0.0, 0.0, 0.0, 0.0, 0.0, 0.0, 0.0, 0.0, 0.0, 0.0, 0.0, 0.0, 0.0, 0.0, -0.0, 0.01, 0.01, 0.1, -0.09, -1.68, -0.02, 0.02, 1.69, 0.03, -0.03, -1.7, -0.03, 0.03, 1.7, 0.03, -0.03, -1.7, -0.03, 0.03, 1.7, 0.03, -0.03, -1.69, -0.03, 0.03, 1.69, 0.05, -0.09, -1.68, -0.02, 0.02, 1.69, 0.03, -0.03, -1.7, -0.03, 0.03, 1.7, 0.03, -0.03, -1.7, -0.03, 0.03, 1.7, 0.03, -0.04, -1.7, -0.04, 0.05, 1.65, 0.09, -0.09, -1.68, -0.02, 0.02, 1.69, 0.03, -0.03, -1.7, -0.03, 0.03, 1.7, 0.03, -0.03, -1.7, -0.03, 0.03, 1.7, 0.03, -0.03, -1.71, -0.02, 0.02, 1.67, 0.04], "structure": {"cell_A": [[0.0, 5.518, 0.0], [-7.804, 0.0, 0.0], [0.0, 0.0, 51.2]], "symbols": "O Sr Ti O O O Sr Ti O O O Sr Ti O O O Sr Ti O O O Sr Ti O O O Sr Ti O O O Sr Ti O O O Sr Ti O O O Sr Ti O O O Sr Ti O O O Sr Ti O O O Sr Ti O O O Sr Ti O O O Sr Ti O O F Ni F F Ni F F Ni F F Ni F F Ni F F Ni F F Ni F F Ni F F Ni F F Ni F F Ni F F Ni F F Ni F F Ni F F Ni F F Ni F F Ni F F Ni F F Ni F F Ni F F Ni F F Ni F F Ni F F Ni F", "substrate_atoms": 70, "positions_from_the_learned_potential_A": [[-1.95, 4.44, 6.9], [-3.9, 0.07, 7.98], [-1.95, 3.03, 7.93], [-3.9, 2.6, 7.8], [-1.95, 1.2, 9.22], [-1.95, 3.96, 9.48], [-3.9, 2.79, 10.75], [-1.95, 0.07, 10.7], [-3.9, 5.5, 10.71], [-1.95, 4.14, 12.1], [-1.95, 1.38, 12.1], [-3.9, 0.0, 13.47], [-1.95, 2.76, 13.47], [-3.9, 2.76, 13.47], [-1.95, 1.38, 14.85], [-1.95, 4.14, 14.85], [-3.9, 2.76, 16.23], [-1.95, 0.0, 16.23], [-3.9, 0.0, 16.23], [-1.95, 4.14, 17.61], [-1.95, 1.38, 17.61], [-3.9, 0.0, 18.99], [-1.95, 2.76, 18.99], [-3.9, 2.76, 18.99], [-1.92, 1.38, 20.4], [-1.92, 4.14, 20.33], [-3.9, 2.79, 21.75], [-1.99, 0.03, 21.77], [-3.9, 5.49, 21.64], [-2.07, 4.01, 23.04], [-2.03, 1.23, 23.21], [-3.92, 0.1, 24.4], [-1.96, 2.95, 24.59], [-3.86, 2.7, 24.77], [-1.74, 4.34, 25.68], [-5.85, 4.44, 6.9], [-7.8, 0.07, 7.98], [-5.85, 3.03, 7.93], [-7.8, 2.6, 7.8], [-5.85, 1.2, 9.22], [-5.85, 3.96, 9.48], [-7.8, 2.79, 10.75], [-5.85, 0.07, 10.7], [-7.8, 5.5, 10.71], [-5.85, 4.14, 12.1], [-5.85, 1.38, 12.1], [0.0, 0.0, 13.47], [-5.85, 2.76, 13.47], [0.0, 2.76, 13.47], [-5.85, 1.38, 14.85], [-5.85, 4.14, 14.85], [0.0, 2.76, 16.23], [-5.85, 0.0, 16.23], [0.0, 0.0, 16.23], [-5.85, 4.14, 17.61], [-5.85, 1.38, 17.61], [0.0, 0.0, 18.99], [-5.85, 2.76, 18.99], [0.0, 2.76, 18.99], [-5.89, 1.3, 20.32], [-5.87, 4.06, 20.43], [-0.04, 2.78, 21.71], [-5.86, 0.05, 21.73], [-7.78, 5.47, 21.82], [-5.72, 4.21, 23.27], [-5.72, 1.4, 23.06], [-0.02, 0.0, 24.4], [-5.92, 2.84, 24.5], [-7.79, 2.72, 24.21], [-6.16, 3.64, 26.12], [-1.07, 4.34, 44.3], [-2.03, 2.94, 43.37], [-0.12, 2.99, 42.52], [-2.75, 3.96, 41.9], [-7.19, 1.96, 41.04], [-1.21, 1.78, 40.17], [-1.2, 4.53, 39.63], [-1.99, 2.88, 38.76], [-0.17, 3.07, 37.86], [-2.78, 3.99, 37.35], [-7.19, 1.96, 36.45], [-1.2, 1.76, 35.55], [-1.2, 4.52, 35.05], [-1.99, 2.88, 34.15], [-0.17, 3.07, 33.25], [-2.78, 3.99, 32.74], [-7.19, 1.96, 31.84], [-1.18, 1.77, 30.97], [-1.21, 4.54, 30.4], [-1.97, 2.84, 29.58], [-0.18, 3.1, 28.59], [-2.81, 3.86, 28.18], [-2.0, 5.51, 27.3], [-1.37, 1.55, 26.12], [-3.67, 2.5, 44.3], [-4.63, 1.1, 43.37], [-2.72, 1.15, 42.52], [-5.35, 2.12, 41.9], [-1.99, 0.12, 41.04], [-3.81, 5.45, 40.17], [-3.8, 2.69, 39.63], [-4.59, 1.04, 38.76], [-2.78, 1.23, 37.86], [-5.38, 2.15, 37.35], [-1.99, 0.12, 36.45], [-3.8, 5.44, 35.55], [-3.8, 2.68, 35.05], [-4.59, 1.04, 34.15], [-2.78, 1.23, 33.25], [-5.38, 2.15, 32.74], [-1.99, 0.12, 31.84], [-3.8, 5.44, 30.97], [-3.79, 2.67, 30.46], [-4.56, 1.03, 29.56], [-2.68, 1.16, 28.75], [-5.33, 2.17, 28.18], [-4.62, 3.85, 27.35], [-3.89, 0.03, 26.73], [-6.27, 0.66, 44.3], [-7.23, 4.78, 43.37], [-5.32, 4.83, 42.52], [-0.15, 0.29, 41.9], [-4.59, 3.8, 41.04], [-6.41, 3.61, 40.17], [-6.4, 0.85, 39.63], [-7.19, 4.72, 38.76], [-5.38, 4.91, 37.86], [-0.18, 0.32, 37.35], [-4.59, 3.8, 36.45], [-6.4, 3.6, 35.55], [-6.4, 0.84, 35.05], [-7.19, 4.72, 34.15], [-5.38, 4.91, 33.25], [-0.18, 0.32, 32.74], [-4.59, 3.8, 31.84], [-6.42, 3.61, 30.95], [-6.42, 0.88, 30.42], [-7.21, 4.75, 29.54], [-5.4, 4.89, 28.77], [-0.12, 0.33, 28.0], [-7.09, 2.06, 27.2], [-6.17, 1.1, 25.72]], "relaxed_positions_A": [[-1.95, 4.44, 6.9], [-3.9, 0.07, 7.98], [-1.95, 3.03, 7.93], [-3.9, 2.6, 7.8], [-1.95, 1.2, 9.22], [-1.95, 3.96, 9.48], [-3.9, 2.79, 10.75], [-1.95, 0.07, 10.7], [-3.9, 5.5, 10.71], [-1.95, 4.14, 12.1], [-1.95, 1.38, 12.1], [-3.9, 0.0, 13.47], [-1.95, 2.76, 13.47], [-3.9, 2.76, 13.47], [-1.95, 1.38, 14.85], [-1.95, 4.14, 14.85], [-3.9, 2.76, 16.23], [-1.95, 0.0, 16.23], [-3.9, 0.0, 16.23], [-1.95, 4.14, 17.61], [-1.95, 1.38, 17.61], [-3.9, 0.0, 18.99], [-1.95, 2.76, 18.99], [-3.9, 2.76, 18.99], [-1.92, 1.39, 20.41], [-1.92, 4.15, 20.33], [-3.89, 2.78, 21.74], [-1.98, 0.03, 21.78], [-3.9, 5.5, 21.65], [-2.07, 4.02, 23.05], [-2.03, 1.24, 23.22], [-3.92, 0.1, 24.41], [-1.97, 2.96, 24.61], [-3.87, 2.73, 24.78], [-1.76, 4.36, 25.68], [-5.85, 4.44, 6.9], [-7.8, 0.07, 7.98], [-5.85, 3.03, 7.93], [-7.8, 2.6, 7.8], [-5.85, 1.2, 9.22], [-5.85, 3.96, 9.48], [-7.8, 2.79, 10.75], [-5.85, 0.07, 10.7], [-7.8, 5.5, 10.71], [-5.85, 4.14, 12.1], [-5.85, 1.38, 12.1], [0.0, 0.0, 13.47], [-5.85, 2.76, 13.47], [0.0, 2.76, 13.47], [-5.85, 1.38, 14.85], [-5.85, 4.14, 14.85], [0.0, 2.76, 16.23], [-5.85, 0.0, 16.23], [0.0, 0.0, 16.23], [-5.85, 4.14, 17.61], [-5.85, 1.38, 17.61], [0.0, 0.0, 18.99], [-5.85, 2.76, 18.99], [0.0, 2.76, 18.99], [-5.89, 1.31, 20.33], [-5.87, 4.06, 20.44], [-0.05, 2.78, 21.72], [-5.85, 0.05, 21.74], [-7.79, 5.48, 21.83], [-5.73, 4.23, 23.29], [-5.72, 1.43, 23.07], [-0.02, 0.0, 24.44], [-5.93, 2.83, 24.49], [-7.79, 2.75, 24.22], [-6.2, 3.61, 26.16], [-1.06, 4.33, 44.3], [-2.02, 2.92, 43.37], [-0.11, 2.98, 42.52], [-2.74, 3.95, 41.9], [-7.18, 1.95, 41.04], [-1.2, 1.76, 40.17], [-1.19, 4.51, 39.63], [-1.98, 2.86, 38.75], [-0.16, 3.06, 37.86], [-2.77, 3.98, 37.35], [-7.18, 1.94, 36.45], [-1.19, 1.75, 35.55], [-1.19, 4.51, 35.04], [-1.98, 2.86, 34.14], [-0.16, 3.06, 33.25], [-2.77, 3.98, 32.74], [-7.18, 1.94, 31.84], [-1.18, 1.75, 30.98], [-1.2, 4.53, 30.39], [-1.96, 2.83, 29.56], [-0.18, 3.09, 28.58], [-2.82, 3.87, 28.17], [-2.02, 5.5, 27.26], [-1.38, 1.58, 26.1], [-3.66, 2.49, 44.3], [-4.62, 1.08, 43.37], [-2.71, 1.14, 42.52], [-5.34, 2.11, 41.9], [-1.98, 0.11, 41.04], [-3.8, 5.44, 40.17], [-3.79, 2.67, 39.63], [-4.58, 1.03, 38.75], [-2.77, 1.22, 37.86], [-5.37, 2.14, 37.35], [-1.98, 0.11, 36.45], [-3.79, 5.43, 35.55], [-3.79, 2.67, 35.04], [-4.58, 1.03, 34.14], [-2.77, 1.22, 33.25], [-5.37, 2.14, 32.74], [-1.98, 0.11, 31.84], [-3.79, 5.42, 30.98], [-3.78, 2.64, 30.45], [-4.56, 1.0, 29.55], [-2.67, 1.15, 28.74], [-5.34, 2.13, 28.14], [-4.62, 3.79, 27.27], [-3.92, 0.04, 26.72], [-6.26, 0.65, 44.3], [-7.22, 4.76, 43.37], [-5.31, 4.82, 42.52], [-0.14, 0.27, 41.9], [-4.58, 3.79, 41.04], [-6.4, 3.6, 40.17], [-6.39, 0.83, 39.63], [-7.18, 4.7, 38.75], [-5.37, 4.9, 37.86], [-0.17, 0.3, 37.35], [-4.58, 3.78, 36.45], [-6.39, 3.59, 35.55], [-6.39, 0.83, 35.04], [-7.18, 4.7, 34.14], [-5.37, 4.9, 33.25], [-0.17, 0.3, 32.74], [-4.58, 3.78, 31.84], [-6.42, 3.61, 30.95], [-6.41, 0.85, 30.4], [-7.2, 4.74, 29.5], [-5.37, 4.85, 28.74], [-0.1, 0.33, 27.96], [-7.09, 2.07, 27.16], [-6.11, 1.08, 25.69]], "largest_force_eV_per_A": 0.051}, "notes_on_the_results": {"warnings": ["SrTiO₃'s bare levels, and so the dipole, are those of its partly filled plane, and may be far from a real surface's. So may the line-up, where the crystals hardly bond.", "The joined cell has rearranged, moving an atom of F in NiF₂ by 2.6 Å, and another search could end elsewhere.", "The crystals have begun to react or mix, and the values include that. These atoms have lost at least half of their shortest bonds to their own crystal, and are bonded to the other: 1 F of NiF₂ (from Ni to Ti)."]}, "run_times": ["structure search with the learned potential PET-MAD and D3 (142 atoms): 375 s on 16 vCPUs (AMD EPYC).", "r²SCAN+rVV10 potentials and edges of a bulk crystal in our DFT code, 2 runs (5 to 6 atoms): 4 to 6 s each on 16 vCPUs (AMD EPYC).", "HSE06 band edges of a bulk crystal in our DFT code, 2 runs (5 to 6 atoms): 5 to 16 s each on 16 vCPUs (Intel Xeon).", "r²SCAN+rVV10 relaxation of a slab in our DFT code, 3 runs (70 to 142 atoms): 36 to 710 s each on 16 vCPUs (AMD EPYC).", "r²SCAN+rVV10 single point of a slab in our DFT code, 3 runs (70 to 142 atoms): 40 to 330 s each on 16 vCPUs (AMD EPYC, Intel Xeon)."]}